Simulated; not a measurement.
{"film": "amorphous In–Ga–Zn oxide (In:Ga:Zn = 1:2:1)", "defect": "an oxygen vacancy", "series": "Oxygen vacancies in amorphous In–Ga–Zn oxide (In:Ga:Zn = 1:2:1), from site to site", "method": "Plane-wave PAW DFT in our DFT code, at the one k-point (¼, ¼, ¼) and at the film's own fixed lattice. r²SCAN found the structures, with the middle of a smooth cutoff at 330 eV in the searches and then at 540 eV. HSE06, DD-PBE0 and HISS are single points at those structures, at 510 eV. DD-PBE0 has 1/ε∞ = 0.287 of exact exchange, by the film's calculated ε∞, and HISS is a double range-separated hybrid. An even number of electrons was relaxed without spin, and then tested for a lower magnetic state in r²SCAN, but in the hybrids only at saddles with a narrow gap. \"HSE06, relaxed\" is no single point, but has each structure converged again in HSE06. At each charge DFT relaxed starting structures about the site, and for a full shell that stayed there a learned potential proposed more. The lowest form at the site was taken, which needn't be the lowest in the cell. Where hops were searched, it then settled, step by step, into any lower minimum that it reaches with its electrons kept, either over less than 0.2 eV or, if that minimum is no hop away, by a way no higher than its lowest hop. Values are for the settled form unless they say otherwise. A vacancy lies at that O site of the perfect film which is left over when all O are matched to those by the least movement, so it can move while trapped electrons stay on some of the same metals. An ionised one often settles at another site, and its main level then includes that move. Annealing, which wasn't done, would let an ionised one find lower sites and the glass close up further about it, and so raise its levels. A hop moves an O or H by over 1.5 Å to another site, or changes what an H is bonded to. It keeps any trapped electrons at every minimum and saddle on its way, and in r²SCAN has a barrier back of at least 0.15 eV. Its barrier is r²SCAN's highest saddle over the start, with no zero-point energy or correction for images. Where it has several, those within 0.1 eV of that one were tested too, and some lower ones, as where its prefactor is large. Its rate adds the waiting time over any of them that lengthens the wait by a quarter or more in some method. An untested one may still be the slowest. A rate is along that one way, and counts no time in any minimum but the start. A hop's end may fall further. A single hop may be undone, so these aren't the activation energies of diffusion. Climbing-image nudged elastic bands (NEBs) ran towards the likeliest neighbouring minima. A saddle was sought at each hump, and any that converged was relaxed down both sides, until saddles, or NEBs with no hump, joined the two ends, or a few rounds had run. The lowest hops found are given, with each sort of end in turn. Rates are from harmonic transition-state theory with quantum modes and no thermal expansion, times Skodje and Truhlar's tunnelling factor for a parabolic barrier. A prefactor is one saddle's rate divided by exp(−barrier/kT), so it includes the zero-point energy, which the barrier leaves out. Every method's rate has r²SCAN's prefactor, in which any other mode within 15 cm⁻¹ of zero counts as 15. The modes are the whole cell's, at the lower cutoff. Structures and charges are r²SCAN's. In, Ga and Zn count as bonded to O within 2.65, 2.35 and 2.5 Å, and to H within 2.45, 2.2 and 2.25. A bond to O is broken or made if it passes that by 0.15 Å on both sides. Coordinates are in Å from the O, the vacant site, the H or the middle of two H.", "film's_making": "The film is modelled by 8 cubic, periodic and stoichiometric cells of 171 atoms, with no surface and no hydrogen of their own. A learned potential cooled each from a melt, at 10 K/ps from 1,900 to 700 K, at no pressure. r²SCAN relaxed the cells to zero pressure, though a cube keeps a shear stress of about 1 GPa, and aged them: it put a vacancy (neutral, and +2) or a proton at each O, or a hydride beside each metal atom, relaxed, undid that and relaxed again, and kept any form that was over 0.04 eV lower with no O–O or metal–metal bond. A wider search can still find lower ones. A sputtered or ALD film isn't made so, and its structure may differ.", "known_errors": "At 34 sites r²SCAN's search was repeated with twice the effort and another seed. Of their 50 lowest barriers, 37 stayed within 0.05 eV. The rest moved by a median of 24%, and three several-fold, mostly as the defect began in another form. At the full cutoff and with opposite finite differences, 12 hops' r²SCAN prefactors moved by 0.08 of a decade (root mean square; 20%), but the harmonic approximation itself wasn't tested. Converged again in cells eight times as large, in r²SCAN at the lower cutoff, 61 barriers moved by 0.10 eV (root mean square; 12% of their mean), and most where the defect rearranges the film widely. Nine more had saddles whose filled level lay over r²SCAN's conduction edge or within 0.3 eV of it, and at least four of those ionised. Even with their electrons kept at the defect, the nine fell by 25% on average (17% in HSE06 at those structures), and two by over 75%. At the same structures, 31 r²SCAN barriers differed in VASP by 0.05 eV (root mean square; 6%). Against the RPA at the same structures, 36 barriers of defects with H were on average 12% lower in r²SCAN, and 7 to 8% in HSE06 and DD-PBE0, while HISS's scattered by 12%. For 24 of bare vacancies, the root mean square difference was 5% in HSE06 and DD-PBE0, 10% in r²SCAN and 14% in HISS. ", "lab_check": "We found no measured barrier or rate that is known to be this defect's, so these values are unchecked. Models of films' anneals and transistors' drift that were built on like calculations have missed their tests against measurements.", "cell": {"atoms": "In18 Ga36 Zn18 O99", "side_Å": 13.03, "film's_density_g/cm³": 5.66}, "site": "cell 5, site 151 (InGa2), an O that was chosen at random, apart from its cell's others", "charges": [{"charge": "+2", "start": {"vacant_O_site_in_the_perfect_film,_which_isn't_the_chosen_one": {"its_metals_(and_how_many_O_each_has)": "Ga at 1.93 Å (5 O), Ga at 1.95 Å (4 O), Zn at 1.98 Å (4 O), Zn at 2.16 Å (5 O)", "Bader_charge_e": -1.32, "electron's_potential_energy_over_the_mean_at_O_eV": 0.05}}, "search": "20 relaxations at neighbouring places, 38 NEBs and 45 saddles", "hops": [{"hop": "the vacancy moves", "saddles_on_the_way": 1, "film's_change": {"furthest_move": "O by 1.51 Å", "move_over_0.5_Å": "1 O and 1 Ga", "bonds_broken": "1 Ga–O", "bonds_made": "1 Ga–O and 1 Zn–O"}, "saddle": {"its_unstable_mode_moves_most": "O", "moving_O's_metals": "Ga at 1.78 Å (4 O), Zn at 1.94 Å (4 O)", "atoms_within_3.5_Å_of_the_moving_O_xyz": "O 0.00 0.00 0.00; Ga -0.88 -1.53 0.19; Zn 1.48 0.71 1.04; Ga -2.13 1.43 0.67; O 1.56 2.28 -0.19; Zn -1.55 0.08 -2.31; Zn 1.27 -1.27 -2.15; O -2.10 -1.46 -1.17; Zn 0.87 1.89 -2.03; O 0.54 1.16 2.73; O -2.28 1.64 -1.22; O -1.83 -1.69 1.81; O 0.26 0.33 -3.07; Zn -0.91 -0.19 3.08; O -0.25 -3.30 0.15; O -1.18 2.97 0.91; O 3.15 -0.17 1.46", "imaginary_wavenumber_cm⁻¹": 177}, "end": {"metals_about_the_emptied_site": "Ga2Zn2"}, "end_over_the_start_eV": {"r²SCAN": -0.36, "HSE06": -0.37, "DD-PBE0": -0.38, "HISS": -0.39, "HSE06, relaxed": -0.37}, "barrier_eV": {"r²SCAN": 0.38, "HSE06": 0.42, "DD-PBE0": 0.44, "HISS": 0.51, "HSE06, relaxed": 0.43}, "barrier's_range_across_methods": {"eV": 0.13, "percent_of_their_mean": 30}, "zero-point_change_eV": -0.03, "rates": {"100 °C": {"prefactor_THz": 6.5, "log10_of_the_rate_per_second": {"r²SCAN": 7.7, "HSE06": 7.1, "DD-PBE0": 6.8, "HISS": 6.0, "HSE06, relaxed": 7.1}, "range_in_decades": 1.8}, "250 °C": {"prefactor_THz": 5.8, "log10_of_the_rate_per_second": {"r²SCAN": 9.1, "HSE06": 8.7, "DD-PBE0": 8.5, "HISS": 7.9, "HSE06, relaxed": 8.6}, "range_in_decades": 1.3}, "400 °C": {"prefactor_THz": 5.5, "log10_of_the_rate_per_second": {"r²SCAN": 9.9, "HSE06": 9.6, "DD-PBE0": 9.4, "HISS": 8.9, "HSE06, relaxed": 9.5}, "range_in_decades": 1.0}}}, {"hop": "the vacancy moves", "saddles_on_the_way": 1, "film's_change": {"furthest_move": "O by 2.14 Å", "move_over_0.5_Å": "5 O, 1 Ga and 1 In", "bonds_broken": "3 In–O, 2 Ga–O and 1 Zn–O", "bonds_made": "2 Ga–O and 1 Zn–O"}, "saddle": {"its_unstable_mode_moves_most": "O", "moving_O's_metals": "Ga at 1.82 Å (4 O), Ga at 1.93 Å (5 O), Zn at 1.94 Å (4 O)", "atoms_within_3.5_Å_of_the_moving_O_xyz": "O 0.00 0.00 0.00; Ga -0.29 -1.36 1.19; Ga 1.85 0.25 -0.51; Zn -0.81 0.77 -1.58; O 2.01 -0.74 1.22; O 1.05 1.19 -2.01; O -2.20 -1.22 1.01; O -1.79 -0.72 -2.19; Ga -2.78 0.55 1.05; O -0.29 -0.90 2.95; O 1.09 1.99 2.31; O 2.60 -1.24 -1.64; Ga 1.20 -1.99 -2.50", "imaginary_wavenumber_cm⁻¹": 80}, "end": {"metals_about_the_emptied_site": "InGa2Zn"}, "end_over_the_start_eV": {"r²SCAN": 0.49, "HSE06": 0.36, "DD-PBE0": 0.34, "HISS": 0.25, "HSE06, relaxed": 0.34}, "barrier_eV": {"r²SCAN": 1.2, "HSE06": 1.1, "DD-PBE0": 1.11, "HISS": 1.09, "HSE06, relaxed": 1.1}, "barrier's_range_across_methods": {"eV": 0.11, "percent_of_their_mean": 10}, "zero-point_change_eV": 0.01, "rates": {"100 °C": {"prefactor_THz": 4.2, "log10_of_the_rate_per_second": {"r²SCAN": -3.6, "HSE06": -2.3, "DD-PBE0": -2.3, "HISS": -2.1, "HSE06, relaxed": -2.2}, "range_in_decades": 1.5}, "250 °C": {"prefactor_THz": 4.8, "log10_of_the_rate_per_second": {"r²SCAN": 1.1, "HSE06": 2.1, "DD-PBE0": 2.0, "HISS": 2.2, "HSE06, relaxed": 2.1}, "range_in_decades": 1.1}, "400 °C": {"prefactor_THz": 5.1, "log10_of_the_rate_per_second": {"r²SCAN": 3.7, "HSE06": 4.4, "DD-PBE0": 4.4, "HISS": 4.5, "HSE06, relaxed": 4.5}, "range_in_decades": 0.8}}}, {"hop": "the vacancy moves", "saddles_on_the_way": 2, "at_the_highest": "a rearrangement on the way", "film's_change": {"furthest_move": "O by 2.60 Å", "move_over_0.5_Å": "8 O and 3 In", "bonds_broken": "4 In–O, 1 Ga–O and 3 Zn–O", "bonds_made": "1 In–O, 3 Ga–O and 1 Zn–O"}, "saddle": {"its_unstable_mode_moves_most": "O", "moving_O's_metals": "Ga at 1.89 Å (5 O), Ga at 1.93 Å (5 O), Zn at 2.48 Å (5 O)", "atoms_within_3.5_Å_of_the_moving_O_xyz": "O 0.00 0.00 0.00; Ga -1.88 0.20 0.04; Ga 0.07 -1.90 -0.32; Zn -0.33 0.33 -2.44; O -1.81 -1.77 -0.27; Zn 0.03 2.49 0.83; O 1.45 -1.72 -1.53; O 1.74 1.76 1.32; O -1.91 1.99 0.58; In 2.18 -0.12 1.98; O -2.39 0.41 -1.74; O 0.09 -2.90 1.43; Ga 2.71 -0.13 -1.77; O 1.51 0.74 -2.93; O 3.33 -0.52 0.02", "imaginary_wavenumber_cm⁻¹": 112}, "end": {"metals_about_the_emptied_site": "InGa2"}, "end_over_the_start_eV": {"r²SCAN": 1.04, "HSE06": 1.08, "DD-PBE0": 1.14, "HISS": 1.3, "HSE06, relaxed": 1.09}, "barrier_eV": {"r²SCAN": 1.24, "HSE06": 1.3, "DD-PBE0": 1.36, "HISS": 1.57, "HSE06, relaxed": 1.31}, "barrier's_range_across_methods": {"eV": 0.33, "percent_of_their_mean": 24}, "zero-point_change_eV": -0.06, "other_saddles_that_slow_it": [{"over_r²SCAN's_highest_eV": {"r²SCAN": -0.07, "HSE06": -0.07, "DD-PBE0": -0.07, "HISS": -0.09}, "imaginary_wavenumber_cm⁻¹": 98, "zero-point_change_eV": -0.04, "prefactor_THz": {"100 °C": 5.9, "250 °C": 4.7, "400 °C": 4.3}}], "rates": {"100 °C": {"prefactor_THz": 16.0, "log10_of_the_rate_per_second": {"r²SCAN": -3.6, "HSE06": -4.5, "DD-PBE0": -5.3, "HISS": -8.0, "HSE06, relaxed": -4.6}, "range_in_decades": 4.4}, "250 °C": {"prefactor_THz": 12.0, "log10_of_the_rate_per_second": {"r²SCAN": 1.0, "HSE06": 0.4, "DD-PBE0": -0.3, "HISS": -2.1, "HSE06, relaxed": 0.3}, "range_in_decades": 3.1}, "400 °C": {"prefactor_THz": 10.0, "log10_of_the_rate_per_second": {"r²SCAN": 3.5, "HSE06": 3.0, "DD-PBE0": 2.6, "HISS": 1.1, "HSE06, relaxed": 3.0}, "range_in_decades": 2.4}}, "notes": ["Its rates count the other saddle given too, while the barrier and the prefactor beside them are those of r²SCAN's highest alone. A height over it is from single points at both saddles, as the search left them, with spin tested only at a narrow gap. Relaxed HSE06 takes HSE06's."]}]}, {"charge": "0", "start": {"vacant_O_site_in_the_perfect_film": {"its_metals_(and_how_many_O_each_has)": "Ga at 1.82 Å (4 O), Ga at 1.94 Å (4 O), In at 2.10 Å (5 O)", "Bader_charge_e": -1.32, "electron's_potential_energy_over_the_mean_at_O_eV": -0.41}, "trapped_electrons": {"of_the_highest_filled_level": "Ga with 3 O has 22% (and gains 0.70 e), In with 4 O has 15% (and gains 0.47 e)", "closest_of_those_metals": "Ga–In at 2.66 Å, against 3.30 in the perfect film"}}, "search": "12 relaxations at neighbouring places, 26 NEBs and 27 saddles", "ionising": "It can give electrons to the conduction band. In r²SCAN the lowest such way found has its top 0.62 eV over the start. That is only an upper bound, and has no rate, since the band lies well over its true edge at this k-point. That way is lower than any hop that was found at this charge, so in r²SCAN it would probably ionise first.", "hops": [{"hop": "the vacancy moves", "saddles_on_the_way": 1, "film's_change": {"furthest_move": "O by 2.46 Å", "move_over_0.5_Å": "1 O, 2 Ga, 1 Zn and 2 In", "bonds_broken": "1 In–O, 2 Ga–O and 1 Zn–O", "bonds_made": "3 Ga–O"}, "saddle": {"its_unstable_mode_moves_most": "Ga", "moving_O's_metals": "Zn at 2.01 Å (4 O), Ga at 2.01 Å (4 O), Ga at 2.07 Å (5 O), In at 2.12 Å (5 O)", "atoms_within_3.5_Å_of_the_moving_O_xyz": "O 0.00 0.00 0.00; Zn -0.39 -1.76 0.88; Ga 1.58 -0.22 -1.23; Ga -1.69 0.23 -1.18; In 0.22 1.91 0.89; O -1.61 -1.81 -0.75; O 1.47 1.62 -1.33; O -0.75 0.50 -2.75; O 1.36 -2.01 -1.63; O 2.03 1.35 1.80; O -1.14 -1.30 2.64; Ga -2.25 0.06 2.26; O -1.28 1.64 2.52; O -2.11 2.33 -1.42", "imaginary_wavenumber_cm⁻¹": 119}, "end": {"trapped_electrons": {"of_the_highest_filled_level": "Ga with 3 O has 27% (and gains 0.75 e), In with 5 O has 14% (and gains 0.33 e)", "closest_of_those_metals": "Ga–In at 2.83 Å, against 4.61 in the perfect film"}, "metals_about_the_emptied_site": "Ga2Zn"}, "end_over_the_start_eV": {"r²SCAN": 0.26, "HSE06": 0.27, "DD-PBE0": 0.31, "HISS": 0.36, "HSE06, relaxed": 0.27}, "barrier_eV": {"r²SCAN": 1.39, "HSE06": 1.76, "DD-PBE0": 2.0, "HISS": 2.45}, "barrier's_range_across_methods": {"eV": 1.06, "percent_of_their_mean": 56}, "zero-point_change_eV": -0.14, "rates": {"100 °C": {"prefactor_THz": 6300.0, "log10_of_the_rate_per_second": {"DD-PBE0": -11.2}}, "250 °C": {"prefactor_THz": 3700.0, "log10_of_the_rate_per_second": {"DD-PBE0": -3.7}}, "400 °C": {"prefactor_THz": 3000.0, "log10_of_the_rate_per_second": {"DD-PBE0": 0.5}}}, "notes": ["At the saddle, in relaxed HSE06, the electrons lie in the conduction band, so there is no value.", "At the saddle, in r²SCAN, HSE06 and HISS, the highest filled level lies over the conduction edge or within 0.3 eV of it, so in a larger cell the band may take its electrons.", "At the saddle, the program warns of gap_may_close in relaxed HSE06.", "Its prefactor is unusually large, as the modes are much softer at the saddle. The harmonic rate may be too high."]}, {"hop": "the vacancy moves", "saddles_on_the_way": 1, "film's_change": {"furthest_move": "O by 3.54 Å", "move_over_0.5_Å": "2 O, 1 Ga and 1 In", "bonds_broken": "1 In–O and 1 Zn–O", "bonds_made": "1 In–O and 2 Ga–O"}, "saddle": {"its_unstable_mode_moves_most": "O", "moving_O's_metals": "Ga at 1.81 Å (3 O), Ga at 2.06 Å (4 O), In at 2.18 Å (6 O)", "atoms_within_3.5_Å_of_the_moving_O_xyz": "O 0.00 0.00 0.00; Ga 0.60 -0.09 1.71; Ga 0.91 0.35 -1.82; In -2.00 -0.52 -0.67; O -0.88 0.13 -2.41; O 1.42 -2.03 -1.39; O 1.62 1.43 1.91; O 1.63 -1.56 1.95; O -2.53 1.53 -0.63; Zn 2.49 -2.01 0.24; Ga -1.35 2.09 -2.05; O 0.53 2.29 -2.29; O -1.82 -2.50 -1.26; In 3.02 1.54 0.09; Ga -0.13 -3.12 -1.39", "imaginary_wavenumber_cm⁻¹": 157}, "end": {"trapped_electrons": {"of_the_highest_filled_level": "Ga with 3 O has 21% (and gains 0.69 e), In with 4 O has 17% (and gains 0.54 e)", "closest_of_those_metals": "Ga–In at 2.67 Å, against 3.41 in the perfect film"}, "metals_about_the_emptied_site": "InGaZn"}, "end_over_the_start_eV": {"r²SCAN": -0.52, "HSE06": -0.53, "DD-PBE0": -0.56, "HISS": -0.62, "HSE06, relaxed": -0.52}, "barrier_eV": {"r²SCAN": 1.44, "HSE06": 1.74, "DD-PBE0": 1.85, "HISS": 2.12, "HSE06, relaxed": 1.74}, "barrier's_range_across_methods": {"eV": 0.67, "percent_of_their_mean": 38}, "zero-point_change_eV": -0.08, "rates": {"100 °C": {"prefactor_THz": 15.0, "log10_of_the_rate_per_second": {"r²SCAN": -6.3, "HSE06": -10.4, "DD-PBE0": -11.9, "HISS": -15.4, "HSE06, relaxed": -10.3}, "range_in_decades": 9.1}, "250 °C": {"prefactor_THz": 9.9, "log10_of_the_rate_per_second": {"r²SCAN": -0.9, "HSE06": -3.8, "DD-PBE0": -4.9, "HISS": -7.4, "HSE06, relaxed": -3.8}, "range_in_decades": 6.5}, "400 °C": {"prefactor_THz": 8.3, "log10_of_the_rate_per_second": {"r²SCAN": 2.1, "HSE06": -0.1, "DD-PBE0": -1.0, "HISS": -2.9, "HSE06, relaxed": -0.1}, "range_in_decades": 5.0}}, "notes": ["At the saddle, in r²SCAN, HSE06, DD-PBE0, HISS and relaxed HSE06, two electrons are unpaired, though the structure was found without spin."]}], "notes": ["Its first way out only rearranged the O about it, while its electrons stayed on the same two metals. The search went on past such minima, and counted them as its own site."]}], "note_on_the_runs": "A run of rough relaxations has up to four, with the time of all and the steps of the longest.", "run_times": ["rough r²SCAN relaxations of a search, in our DFT code, 10 runs (170 atoms): 76 to 619 s each on 8 vCPUs (AMD EPYC).", "rough r²SCAN bands, with their saddles and descents, in our DFT code, 64 runs (170 atoms): 130 to 2,611 s each on 8 vCPUs (AMD EPYC, Intel Xeon).", "r²SCAN saddle search and single point, in our DFT code, 8 runs (170 atoms): 278 to 2,146 s each on 8 vCPUs (AMD EPYC, Intel Xeon).", "single points in HSE06, DD-PBE0, HISS, with the search for lower states, in our DFT code, 6 runs (170 atoms): 36 to 56 s each on one H200.", "HSE06 saddle search and single point, in our DFT code, 3 runs (170 atoms): 25 to 27 s each on one H200.", "r²SCAN relaxation and single point, in our DFT code, 5 runs (170 atoms): 207 to 341 s each on 8 vCPUs (AMD EPYC, Intel Xeon).", "HSE06 relaxation and single point, in our DFT code, 3 runs (170 atoms): 22 to 28 s each on one H200.", "the whole cell's rough r²SCAN force constants, by finite differences, in our DFT code, 5 runs (170 atoms): 176 to 214 s each on one H200.", "single points in HSE06, DD-PBE0, HISS, with the search for lower states, in our DFT code, 4 runs (170 atoms): 51 to 136 s each on one H100.", "HSE06 saddle search and single point, in our DFT code, 2 runs (170 atoms): 31 to 74 s each on one H100.", "HSE06 relaxation and single point, in our DFT code, 2 runs (170 atoms): 24 to 32 s each on one H100.", "the whole cell's rough r²SCAN force constants, by finite differences, in our DFT code, 3 runs (170 atoms): 182 to 200 s each on one H100.", "single points in r²SCAN, HSE06, DD-PBE0, HISS, with the search for lower states, in our DFT code, 2 runs (170 atoms): 44 to 55 s each on one H100."]}